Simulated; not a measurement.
{"series": "Wet etching of MoO₂(OH)–OMoO₂OH by water", "what_changes": "the number of explicit waters", "about": "These values are gathered from the members' own records, and the series may have further members that aren't given here. A pair of members is compared in the methods that have both. The methods disagree on it if two put it in opposite orders, each by more than any stated margin, and it's otherwise too close to tell if one is within that margin. Signs are counted likewise. A percentage is null where the mean size is within the margin. Agreement between methods doesn't show that they're right.", "quantities": [{"quantity": "the free-energy barrier at 25 °C, in kJ/mol, as the largest rise from the separate reactants, their complex or an intermediate", "methods_and_checks": ["Each cluster is a free molecule, whose name gives the bond that breaks after a dash, or as atoms 1 and 2 of its SMILES, and one step's rate isn't a film's etch rate. The functionals' values are def2-TZVPD single points by PySCF 2.15.1, in SMD water unless another continuum is named, on B3LYP-D4's structures, which a learned potential proposed, and with B3LYP-D4's vibrations. Any CCSD(T) is Psi4 1.11's DLPNO, with MP2's correction to the basis limit and ωB97M-V's solvation. The separate reactants are the cluster alone, and the etchant with its waters, each at 1 mol/L but for water, which is pure. Every method's barrier is along the path whose top is the lowest found by ωB97M-V, though it may start from a minimum beside that path, and every method's highest free energy is on that same path, which needn't be the lowest by the other methods. These calculations missed their check against measurements. ωB97M-V's barriers are 13 kJ/mol (17%) off on average for molecules in water, and order 49 of 53 clearly different pairs rightly, but its differences are about as far off as the measured ones are large. Against films' etch rates it's 27 kJ/mol (30%) off for Si, Ge and their compounds, and 44 (54%) too low for metals' oxides. It orders only 24 of 35 clear pairs of films rightly, and wrongly makes nitride faster than silica in dilute HF, and Ge slower than Si in H₂O₂.", "A metal starts with at most four neighbours here, fewer than it has in many solids, and so may react far more easily than its film. Its levels include its uptake of water, which is taken to be fast, so they aren't like for like with a nonmetal's. It can take up only the case's own few waters, which it shares with any second metal, so it may still have too few."], "members": [{"member": "no further water molecules", "note": "Hydrolysis.", "ωB97M-V": 32.5, "PBE0-D3(BJ)": 35.1, "r²SCAN-D4": 31.4, "LC-ωPBE-D3(BJ)": 35.2, "ωB97M-V in C-PCM": 47.1}, {"member": "1 further water molecule", "note": "Hydrolysis.", "ωB97M-V": 36.7, "PBE0-D3(BJ)": 29.8, "r²SCAN-D4": 24.3, "LC-ωPBE-D3(BJ)": 36.8, "ωB97M-V in C-PCM": 47.9}, {"member": "2 further water molecules", "note": "Hydrolysis.", "ωB97M-V": 37.9, "PBE0-D3(BJ)": 39.5, "r²SCAN-D4": 33.9, "LC-ωPBE-D3(BJ)": 41.4, "ωB97M-V in C-PCM": 39.5}, {"member": "3 further water molecules", "note": "Hydrolysis.", "ωB97M-V": 35.4, "PBE0-D3(BJ)": 26.7, "r²SCAN-D4": 24.6, "LC-ωPBE-D3(BJ)": 30.9, "ωB97M-V in C-PCM": 43.3}, {"member": "4 further water molecules", "note": "Hydrolysis.", "ωB97M-V": 29.7, "PBE0-D3(BJ)": 18.9, "r²SCAN-D4": 16.8, "LC-ωPBE-D3(BJ)": 24.7, "ωB97M-V in C-PCM": 34.4}, {"member": "6 further water molecules", "note": "Hydrolysis.", "ωB97M-V": 48.8, "PBE0-D3(BJ)": 58.9, "r²SCAN-D4": 51.4, "LC-ωPBE-D3(BJ)": 53.9, "ωB97M-V in C-PCM": 31.7}], "agreement": {"margin": 4.0, "all methods": {"on_each_member's_sign": {"agree": 6, "disagree": 0}, "on_each_pair's_order": {"agree": 3, "disagree": 7, "too_close_to_tell": 5}}, "PBE0-D3(BJ) against ωB97M-V": {"on_each_member's_sign": {"agree": 6, "disagree": 0}, "on_each_pair's_order": {"agree": 9, "disagree": 1, "too_close_to_tell": 5}, "mean_difference": -2.02, "mean_absolute_difference_as_percent_of_the_mean_size": 18.4, "mean_absolute_difference_in_changes_between_members_as_percent_of_their_mean_size": 130.0}, "r²SCAN-D4 against ωB97M-V": {"on_each_member's_sign": {"agree": 6, "disagree": 0}, "on_each_pair's_order": {"agree": 8, "disagree": 1, "too_close_to_tell": 6}, "mean_difference": -6.43, "mean_absolute_difference_as_percent_of_the_mean_size": 19.8, "mean_absolute_difference_in_changes_between_members_as_percent_of_their_mean_size": 104.6}, "LC-ωPBE-D3(BJ) against ωB97M-V": {"on_each_member's_sign": {"agree": 6, "disagree": 0}, "on_each_pair's_order": {"agree": 9, "disagree": 0, "too_close_to_tell": 6}, "mean_difference": 0.317, "mean_absolute_difference_as_percent_of_the_mean_size": 9.5, "mean_absolute_difference_in_changes_between_members_as_percent_of_their_mean_size": 68.2}, "ωB97M-V in C-PCM against ωB97M-V": {"on_each_member's_sign": {"agree": 6, "disagree": 0}, "on_each_pair's_order": {"agree": 3, "disagree": 5, "too_close_to_tell": 7}, "mean_difference": 3.82, "mean_absolute_difference_as_percent_of_the_mean_size": 25.8, "mean_absolute_difference_in_changes_between_members_as_percent_of_their_mean_size": 168.6}}}, {"quantity": "the path's highest free energy above the separate reactants at 25 °C, in kJ/mol", "methods_and_checks": ["Each cluster is a free molecule, whose name gives the bond that breaks after a dash, or as atoms 1 and 2 of its SMILES, and one step's rate isn't a film's etch rate. The functionals' values are def2-TZVPD single points by PySCF 2.15.1, in SMD water unless another continuum is named, on B3LYP-D4's structures, which a learned potential proposed, and with B3LYP-D4's vibrations. Any CCSD(T) is Psi4 1.11's DLPNO, with MP2's correction to the basis limit and ωB97M-V's solvation. The separate reactants are the cluster alone, and the etchant with its waters, each at 1 mol/L but for water, which is pure. Every method's barrier is along the path whose top is the lowest found by ωB97M-V, though it may start from a minimum beside that path, and every method's highest free energy is on that same path, which needn't be the lowest by the other methods. These calculations missed their check against measurements. ωB97M-V's barriers are 13 kJ/mol (17%) off on average for molecules in water, and order 49 of 53 clearly different pairs rightly, but its differences are about as far off as the measured ones are large. Against films' etch rates it's 27 kJ/mol (30%) off for Si, Ge and their compounds, and 44 (54%) too low for metals' oxides. It orders only 24 of 35 clear pairs of films rightly, and wrongly makes nitride faster than silica in dilute HF, and Ge slower than Si in H₂O₂.", "A metal starts with at most four neighbours here, fewer than it has in many solids, and so may react far more easily than its film. Its levels include its uptake of water, which is taken to be fast, so they aren't like for like with a nonmetal's. It can take up only the case's own few waters, which it shares with any second metal, so it may still have too few."], "members": [{"member": "no further water molecules", "ωB97M-V": 32.5, "PBE0-D3(BJ)": 35.1, "r²SCAN-D4": 30.2, "LC-ωPBE-D3(BJ)": 35.2, "ωB97M-V in C-PCM": 47.1}, {"member": "1 further water molecule", "ωB97M-V": 36.1, "PBE0-D3(BJ)": 29.8, "r²SCAN-D4": 17.9, "LC-ωPBE-D3(BJ)": 36.8, "ωB97M-V in C-PCM": 23.7}, {"member": "2 further water molecules", "ωB97M-V": 31.1, "PBE0-D3(BJ)": 39.5, "r²SCAN-D4": 19.2, "LC-ωPBE-D3(BJ)": 38.1, "ωB97M-V in C-PCM": 12.1}, {"member": "3 further water molecules", "ωB97M-V": 24.6, "PBE0-D3(BJ)": 20.9, "r²SCAN-D4": 6.0, "LC-ωPBE-D3(BJ)": 21.4, "ωB97M-V in C-PCM": 14.9}, {"member": "4 further water molecules", "ωB97M-V": 22.8, "PBE0-D3(BJ)": 15.6, "r²SCAN-D4": -0.3, "LC-ωPBE-D3(BJ)": 20.0, "ωB97M-V in C-PCM": 13.1}, {"member": "6 further water molecules", "ωB97M-V": 22.9, "PBE0-D3(BJ)": 37.3, "r²SCAN-D4": 15.3, "LC-ωPBE-D3(BJ)": 26.7, "ωB97M-V in C-PCM": -5.7}], "agreement": {"margin": 4.0, "all methods": {"on_each_member's_sign": {"agree": 4, "disagree": 1, "too_close_to_tell": 1}, "on_each_pair's_order": {"agree": 4, "disagree": 5, "too_close_to_tell": 6}}, "PBE0-D3(BJ) against ωB97M-V": {"on_each_member's_sign": {"agree": 6, "disagree": 0}, "on_each_pair's_order": {"agree": 6, "disagree": 2, "too_close_to_tell": 7}, "mean_difference": 1.37, "mean_absolute_difference_as_percent_of_the_mean_size": 25.1, "mean_absolute_difference_in_changes_between_members_as_percent_of_their_mean_size": 155.6}, "r²SCAN-D4 against ωB97M-V": {"on_each_member's_sign": {"agree": 5, "disagree": 0, "too_close_to_tell": 1}, "on_each_pair's_order": {"agree": 7, "disagree": 0, "too_close_to_tell": 8}, "mean_difference": -13.6, "mean_absolute_difference_as_percent_of_the_mean_size": 48.1, "mean_absolute_difference_in_changes_between_members_as_percent_of_their_mean_size": 140.8}, "LC-ωPBE-D3(BJ) against ωB97M-V": {"on_each_member's_sign": {"agree": 6, "disagree": 0}, "on_each_pair's_order": {"agree": 9, "disagree": 0, "too_close_to_tell": 6}, "mean_difference": 1.37, "mean_absolute_difference_as_percent_of_the_mean_size": 11.9, "mean_absolute_difference_in_changes_between_members_as_percent_of_their_mean_size": 71.5}, "ωB97M-V in C-PCM against ωB97M-V": {"on_each_member's_sign": {"agree": 5, "disagree": 1}, "on_each_pair's_order": {"agree": 8, "disagree": 0, "too_close_to_tell": 7}, "mean_difference": -10.8, "mean_absolute_difference_as_percent_of_the_mean_size": 55.3, "mean_absolute_difference_in_changes_between_members_as_percent_of_their_mean_size": 242.2}}}]}